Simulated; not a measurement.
{"formula": "Rb2CeP2S7", "space_group": "C2", "property": "effective masses", "method": {"name": "r²SCAN+rVV10 without spin–orbit coupling or phonons, as the bare bands' conductivity masses, averaged over each edge's carriers at 300 K", "program": "The DFT code and BoltzTraP2 26.3.1"}, "notes": ["A carrier's mass is the harmonic mean over directions.", "The distance to the next band is the least at one k-point, among the states within 0.1 eV of the edge.", "A density-of-states mass is that of one band with both spins which would hold as many carriers.", "The moments are held in their order, which a real crystal may have lost at 300 K. Another order, even of nearly the same energy, can halve or double a heavy mass.", "Values are capped at 50 mₑ. A heavier mass is only rough, and the interpolation's noise can make it far too light.", "Coordinates of k are in the reciprocal axes of the conventional cell.", "The remaining notes are on the crystal's structure and ground state.", "r²SCAN leaves the 4f electron of trivalent Ce at the Fermi level, which can make an insulator a metal. A partly filled 4f shell has several states in r²SCAN, and a calculation can end in one that is up to 0.1 eV per atom above the lowest.", "r²SCAN+rVV10 can choose the wrong magnetic order, or give one to a crystal that really has none."], "caution": "Some of these results are doubtful; see the notes after them.", "structure": {"cell": {"a": 22.787, "b": 6.771, "c": 8.805, "beta": 100.77}, "sites": [["Rb", "4c", 0.0307, 0, 0.2671], ["Rb", "4c", 0.1969, 1.0095, 0.8638], ["Ce", "4c", 0.1562, 0.5162, 0.4523], ["P", "4c", 0.0292, 0.5001, 0.6159], ["P", "4c", 0.2025, 0.9772, 0.2751], ["S", "4c", 0.0258, 0.5003, 0.2311], ["S", "4c", 0.0796, 0.7481, 0.6143], ["S", "4c", 0.0809, 0.2565, 0.6099], ["S", "4c", 0.155, 0.2255, 0.2029], ["S", "4c", 0.1582, 0.7391, 0.1676], ["S", "4c", 0.2144, 0.4993, 0.7766], ["S", "4c", 0.2123, 0.9282, 0.5095]], "relaxed_in": "r²SCAN+rVV10", "starting_structure": "a guess, made by putting other elements into another crystal's structure, and relaxing or resizing it with learned potentials"}, "values": {"electron_mass_mₑ": 22, "electron_masses_by_direction_mₑ": {"along b": 8.1, "along a": "over 50", "normal to the ab plane": "over 50"}, "electron_density_of_states_mass_mₑ": 6.6, "effective_density_of_conduction_states_at_300_K_per_cm3": 4.2e+20, "conduction_bottom_at": "zone-boundary point k = (1, 0, −0.5)", "distance_to_the_next_conduction_band_of_its_spin_eV": 0.0, "distance_to_the_conduction_bottom_of_the_other_spin_eV": 0.49, "hole_mass_mₑ": "over 50", "hole_masses_by_direction_mₑ": {"along b": "over 50", "along a": "over 50", "normal to the ab plane": "over 50"}, "hole_density_of_states_mass_mₑ": 14, "effective_density_of_valence_states_at_300_K_per_cm3": 1.3e+21, "valence_top_at": "zone-boundary point k = (1, 0, 0)", "distance_to_the_next_valence_band_of_its_spin_eV": 0.01, "distance_to_the_valence_top_of_the_other_spin_eV": 1.07}, "ground_state": {"method": "r²SCAN+rVV10", "program": "dft", "energy_above_hull_meV_per_atom": 9, "magnetic_order": "ferromagnetic", "kind_of_order_is_decided_in_this_method": false}, "notes_on_the_results": {"notes": ["Electrons, whose edge lies at the zone-boundary point k = (1, 0, −0.5): 8.12 mₑ along b, 67 along a and 730 normal to the ab plane, with a harmonic mean of 21.5. Their density-of-states mass, that of one band with both spins which would hold as many carriers as all their valleys do, is 6.56 mₑ. At the edge's own wavevector, the next band of its spin lies 0.10 eV higher. Among the states within 0.1 eV of the edge, that vertical distance falls to zero. The other spin's edge lies about 0.49 eV higher.", "The valence band comes within 0.02 eV of its top at the zone-boundary point k = (1, 0, −0.5) too.", "Holes, whose edge lies at the zone-boundary point k = (1, 0, 0): 84 mₑ along b, 400 along a and 39000 normal to the ab plane, with a harmonic mean of 210. Their band comes within 0.02 eV of that edge at the zone-boundary point k = (1, 0, −0.5), where the gap counts as direct. Their density-of-states mass, that of one band with both spins which would hold as many carriers as all their valleys do, is 13.7 mₑ. At the edge's own wavevector, the next band of its spin lies 0.05 eV lower. Among the states within 0.1 eV of the edge, that vertical distance falls to about 0.01 eV. The other spin's edge lies about 1.07 eV lower.", "HSE06 puts the conduction bottom at zone-boundary point k = (0, 0, 0.5), so the electrons' masses may differ from these.", "HSE06 puts the valence top at Γ, so the holes' masses may differ from these.", "The gap of these bands, 0.92 eV, is well under HSE06's, 3.27, so their edges may be other states than the real ones, or have other shapes.", "The conduction band may be cerium's 4f, which r²SCAN misplaces.", "The remaining notes are on the crystal's structure and ground state.", "The crystal's relaxation moved far from the starting structure.", "The magnetic order is undecided, since the lowest states are too close to rank with confidence.", "The gap depends on the order: in r²SCAN+rVV10 and on the same k-points, another state, with opposed spins and no net moment, has a gap that is 0.07 eV wider.", "Beside the open 4f shell of trivalent Ce, the gap in r²SCAN+rVV10 usually opens at the 4f levels, and one of this size was typically a third of HSE06's in our tests."], "on_the_method": {"known_error": "We have no test on magnets or on bands as narrow as its electrons' and holes', whose masses depend strongly on the functional, and whose real carriers often hop as small polarons."}}, "run_times": {"this_property": ["r²SCAN+rVV10 single point with band energies, 4 runs (24 atoms, 144 k-points, spin-polarised): from 9.5 min (bands at 31 k-points) to 42 min (bands at 320 k-points) on 16 vCPUs, summing to 80 min.", "BoltzTraP2, band interpolation and Boltzmann transport (24 atoms, 9 bands, 69 irreducible k-points): 2 s on 4 vCPUs (AMD EPYC).", "Together these used 21 vCPU-hours."]}}